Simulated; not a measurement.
{"formula": "IrPdSi", "space_group": "Pnma", "property": "plasma frequency and Fermi velocity", "method": {"name": "r²SCAN", "program": "The DFT code and BoltzTraP2 26.3.1", "known_error": "In our tests on 28 metals, its plasma frequencies missed the measured ones by 13% in the median and were mostly too high, most of all in the magnets Fe and FeSn, at 1.7 and 2.6 times the measured."}, "notes": ["BoltzTraP2 interpolated the bands from 540 irreducible k-points. The sums over the Fermi surface are at 300 K, without spin–orbit coupling. The plasma frequency is Drude's, unscreened. All electrons are taken to have one mean free path λ, which isn't calculated. Correlations that make electrons heavier are left out."], "structure": {"cell": {"a": 6.117, "b": 3.894, "c": 7.124}, "sites": [["Ir", "4c", 0.1494, 0.25, 0.0684], ["Pd", "4c", 0.0373, 0.25, 0.6669], ["Si", "4c", 0.2646, 0.25, 0.381]], "relaxed_in": "r²SCAN", "starting_structure": "a guess, made by putting other elements into another crystal's structure, and relaxing or resizing it with learned potentials"}, "values": {"plasma_frequency_eV": 3.92, "rms_fermi_velocity_1e5_m_per_s": 3.88, "resistivity_times_mean_free_path_1e-16_ohm_m2": 13.7, "lowest_plasma_frequency_eV": 2.75, "highest_plasma_frequency_eV": 4.77, "resistivity_times_mean_free_path_along_best_axis_1e-16_ohm_m2": 9.6, "resistivity_times_mean_free_path_along_worst_axis_1e-16_ohm_m2": 24.3}, "ground_state": {"method": "r²SCAN", "program": "dft", "energy_above_hull_meV_per_atom": 21, "magnetic_order": "none"}, "notes_on_the_results": {"notes": ["The plasma frequency is 4.77 eV along c, 3.97 along b and 2.75 along a, with a root mean square of 3.92. On their own k-mesh, these sums have 0.55 states per eV and atom at the Fermi level.", "The resistivity times λ is 9.60 × 10⁻¹⁶ Ω m² along c, 13.6 along b and 24.3 along a, with a harmonic mean of 13.7."]}, "run_times": {"this_property": ["r²SCAN single point with band energies, 5 runs (12 atoms, 280 k-points): from 9 s (bands at 90 k-points) to 17 s (bands at 320 k-points) on 16 vCPUs (AMD EPYC), summing to 73 s.", "BoltzTraP2, band interpolation and Boltzmann transport, 3 runs (12 atoms): from 3 s (4 bands, 90 irreducible k-points) to 4 s (5 bands, 540 irreducible k-points) on 4 vCPUs (Intel Xeon), summing to 10 s.", "Together these used 20 vCPU-minutes."]}}